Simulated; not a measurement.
{"series": "Local modes of Au_Si–B_Si in silicon, by charge", "what_changes": "the charge", "about": "These values are gathered from the members' own records, and the series may have further members that aren't given here. A pair of members is compared in the methods that have both. The methods disagree on it if two put it in opposite orders, each by more than any stated margin, and it's otherwise too close to tell if one is within that margin. Signs are counted likewise. A percentage is null where the mean size is within the margin. Agreement between methods doesn't show that they're right.", "quantities": [{"quantity": "the harmonic wavenumber of the highest local vibrational mode of the defect's light atoms and their neighbours, in cm⁻¹", "methods_and_checks": ["Plane-wave PAW DFT in VASP, by finite displacements, in cells of 64 to 224 sites. Each method relaxes the defect itself, on one fixed lattice. A mode counts as local only outside the host's phonon bands, so a defect with none may still vibrate faster than one whose mode lies in a gap between them. Another method's value is for the mode that is highest in r²SCAN, though it may not be that method's own highest. It's r²SCAN's value times their ratio, which may be from a smaller cell or fewer k-points. A small v is a vacancy. For modes of heavier atoms, r²SCAN passed a check against 45 measured lines in semiconductors, with none in an oxide. It found no mode for one. Its harmonic values of the rest were 2.0% off on average and 9% at worst, and its changes between defects in one host were 8% off, with the right sign in 269 of the 270 that were over 3%. HSE06 was about 2% off, and PBEsol and RPBE 3 to 4% too low."], "members": [{"member": "0", "note": "In r²SCAN it lies 24% above the host's phonon bands. The light atom with the largest share is B (78%), which is nearest to Si at 2.05 Å and Si at 2.05 Å. Its spin is undecided. A small gap between its levels may soften it.", "r²SCAN": 643.0, "HSE06": 656.0, "PBEsol": 634.0, "RPBE": 641.0}, {"member": "+1", "note": "In r²SCAN it lies 15% above the host's phonon bands. The light atom with the largest share is B (75%), which is nearest to Si at 2.06 Å and Si at 2.06 Å.", "r²SCAN": 597.0, "HSE06": 610.0, "PBEsol": 595.0, "RPBE": 606.0}], "agreement": {"margin": 10.0, "all methods": {"on_each_member's_sign": {"agree": 2, "disagree": 0}, "on_each_pair's_order": {"agree": 1, "disagree": 0}}, "HSE06 against r²SCAN": {"on_each_member's_sign": {"agree": 2, "disagree": 0}, "on_each_pair's_order": {"agree": 1, "disagree": 0}, "mean_difference": 13.0, "mean_absolute_difference_as_percent_of_the_mean_size": 2.1, "mean_absolute_difference_in_changes_between_members_as_percent_of_their_mean_size": 0.0}, "PBEsol against r²SCAN": {"on_each_member's_sign": {"agree": 2, "disagree": 0}, "on_each_pair's_order": {"agree": 1, "disagree": 0}, "mean_difference": -5.5, "mean_absolute_difference_as_percent_of_the_mean_size": 0.9, "mean_absolute_difference_in_changes_between_members_as_percent_of_their_mean_size": 15.2}, "RPBE against r²SCAN": {"on_each_member's_sign": {"agree": 2, "disagree": 0}, "on_each_pair's_order": {"agree": 1, "disagree": 0}, "mean_difference": 3.5, "mean_absolute_difference_as_percent_of_the_mean_size": 0.9, "mean_absolute_difference_in_changes_between_members_as_percent_of_their_mean_size": 23.9}}}]}